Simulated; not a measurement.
{"formula": "Sc2Nb2C3", "space_group": "C2/m", "property": "orbital make-up of the electronic states", "method": {"name": "r²SCAN, with Löwdin's projections of the states", "program": "our DFT code", "known_error": "In our tests on 61 crystals, our DFT code and VASP agreed within 0.05 eV on a centre and 1 point on a share nine times in ten, but another choice of orbitals often changes a share by 10 to 60% of itself, and typically moves a centre by 0.1 eV, or by 0.3 for an early metal's d and 0.7 for a metal's p."}, "notes": ["Our DFT code projects the states on free atoms' orbitals, made orthogonal by Löwdin's method, and our own script averages over energy, so counts and shares are approximate.", "A shell's centre is the mean energy of the middle 80% of its filled states, over all its element's atoms, and its marks are the means around their 10% and 90% points. Its count includes its share of the bonds, so a formally empty shell has one too.", "Energies are from the Fermi level, and states are counted down to −17 eV. A shell may have gaps between its marks, so its centre is a mean and needn't be a level. Weight in a distant band can pull a mark far out, and the centre too.", "Densities of states are of both spins, and are converged to about 5%, except beside narrow peaks and in dips. Those at the Fermi level are averaged over about 0.1 eV, so beside a steep edge they take in its tail.", "The rest of the states lies in shells that aren't named, such as most elements' outer s, or in no orbital, as between the atoms. Most metals' empty p shells aren't projected on, so their neighbours' counts and shares take in part of that weight.", "The d shell of Sc is wide enough to take in part of the neighbours' states, so its weight in the filled states and at the Fermi level can be too high."], "values": {"filled_shells": {"Sc 3d": {"electrons_per_atom": 1.8, "centre_eV": -2.3, "lower_mark_eV": null, "upper_mark_eV": -0.4}, "Nb 4d": {"electrons_per_atom": 3.9, "centre_eV": null, "lower_mark_eV": null, "upper_mark_eV": -0.8}, "C 2p": {"electrons_per_atom": 3.3, "centre_eV": -3.35, "lower_mark_eV": -5.0, "upper_mark_eV": -1.8}}, "states_at_the_fermi_level_per_eV_per_atom": 0.33, "mean_states_per_eV_per_atom_in_ranges_from_the_fermi_level": {"−1.5 to 0 eV": 0.4, "−0.3 to 0 eV": 0.34, "0 to 0.3 eV": 0.37, "0 to 1.5 eV": 0.36}, "shares_at_the_fermi_level_percent": {"Nb 4d": 40, "Sc 3d": 37, "C 2p": 16, "the rest": 7}, "states_at_the_fermi_level_per_eV_per_atom_of_its_element": {"Sc 3d": 0.42, "Nb 4d": 0.46, "C 2p": 0.12}}, "structure": {"cell": {"a": 10.616, "b": 3.184, "c": 5.644, "beta": 98.63}, "sites": [["Sc", "4i", 0.1318, 0, 0.3789], ["Nb", "4i", 0.3717, 0, 0.0952], ["C", "2a", 0, 0, 0], ["C", "4i", 0.2494, 0, 0.7602]], "relaxed_in": "r²SCAN", "starting_structure": "a guess, made by putting other elements into another crystal's structure, and relaxing or resizing it with learned potentials"}, "ground_state": {"method": "r²SCAN", "program": "our DFT code", "energy_above_hull_meV_per_atom": 3, "magnetic_order": "none"}, "notes_on_the_results": {"notes": ["Part of Nb 4d lies far down, among the s bands, which pull its lower mark down to −8.8 eV, and can pull its centre too, which comes out at −3.49 eV, so neither is given as a value.", "Part of Sc 3d lies far down, among the s bands, which pull its lower mark down to −7.6 eV, so that isn't given as a value.", "Within 1.5 eV of the Fermi level the density of states, per eV and atom and averaged over about 0.1 eV, is highest (0.53) at +1.45 eV. Within 1.5 eV of the Fermi level it is lowest (0.20) at the lower end of that range."]}, "run_times": {"this_property": ["Our DFT code, r²SCAN single point with density of states (7 atoms, 1,008 k-points, 5,808-point k-mesh for the density of states): 35 s on 16 vCPUs (AMD EPYC)."]}}